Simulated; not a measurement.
{"formula": "RaHfTeO6", "space_group": "P-31c", "property": "Bader charges", "method": {"name": "r²SCAN, with Bader's analysis of the density", "program": "our DFT code", "known_error": "In our tests on over 100 crystals, our DFT code's and VASP's mean charges of an element differed by 0.01 e in the median, and by about 0.3 e at most, in perchlorates, where our DFT code's match a calculation with all the electrons."}, "notes": ["A Bader charge is not an oxidation state: in a salt it's usually smaller, and in an alloy it also counts how the atoms share the space.", "Our own script averages the atoms' charges, and gives any maximum of the density on a bond between two like atoms of a non-metal or metalloid to those atoms.", "The values leave out spin–orbit coupling.", "The remaining notes are on the crystal's structure and ground state.", "Nearly all the compounds of Ra from which the hull is built are copies of like elements' compounds, so a missing competing phase is likelier than usual.", "The gap in r²SCAN is typically 20 to 30% too narrow, by our tests."], "values": {"mean_charges_e": {"Ra": 1.75, "Hf": 2.71, "Te": 3.42, "O": -1.31}, "mean_basin_volumes_Å3": {"Ra": 30.4, "Hf": 10.3, "Te": 8.6, "O": 16.7}}, "structure": {"cell": {"a": 5.436, "c": 11.746}, "sites": [["Ra", "2b", 0, 0, 0], ["Hf", "2c", "1/3", "2/3", 0.25], ["Te", "2d", "2/3", "1/3", 0.25], ["O", "12i", 0.021, 0.4006, 0.6555]], "relaxed_in": "r²SCAN", "starting_structure": "a guess, made by putting other elements into another crystal's structure, with its cell estimated from like compounds, by learned potentials and a fit to DFT's volumes"}, "ground_state": {"method": "r²SCAN", "program": "our DFT code", "energy_above_hull_meV_per_atom": 0, "magnetic_order": "none"}, "run_times": {"this_property": ["Our DFT code, r²SCAN single point with Bader charges (18 atoms, 196 k-points): 50 s on 4 vCPUs (Intel Xeon)."]}}